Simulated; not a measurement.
{"formula": "AlAsBr6", "space_group": "C2/m", "property": "Bader charges", "method": {"name": "r²SCAN+rVV10, with Bader's analysis of the density", "program": "our DFT code", "known_error": "In our tests on over 100 crystals, our DFT code's and VASP's mean charges of an element differed by 0.01 e in the median, and by about 0.3 e at most, in perchlorates, where our DFT code's match a calculation with all the electrons."}, "notes": ["Sites are numbered by element in the order of the structure's list, and are given only where an element's atoms differ by 0.05 e or more.", "A Bader charge is not an oxidation state: in a salt it's usually smaller, and in an alloy it also counts how the atoms share the space.", "Our own script averages the atoms' charges, and gives any maximum of the density on a bond between two like atoms of a non-metal or metalloid to those atoms.", "The remaining notes are on the crystal's structure and ground state.", "In a crystal of molecules, the gap in r²SCAN+rVV10 was typically 35 to 45% narrower than by G₀W₀ in our tests."], "caution": "The crystal's structure or ground state is in some doubt; see the notes after the results.", "structure": {"cell": {"a": 14.166, "b": 11.915, "c": 6.631, "beta": 113.87}, "sites": [["Al", "4i", 0.2015, 0, 0.3564], ["As", "4g", 0, 0.2048, 0], ["Br", "4i", 0.1506, 0, 0.9771], ["Br", "4i", 0.3738, 0, 0.5458], ["Br", "8j", 0.1097, 0.3295, 0.9317], ["Br", "8j", 0.1262, 0.1594, 0.4421]], "relaxed_in": "r²SCAN+rVV10", "starting_structure": "a guess, made by putting other elements into another crystal's structure, and relaxing or resizing it with learned potentials"}, "values": {"mean_charges_e": {"Al": 2.35, "As": 1.04, "Br": -0.57}, "charges_of_unlike_sites_e": {"Br1": -0.74, "Br2": -0.77, "Br3": -0.31, "Br4": -0.64}, "mean_basin_volumes_Å3": {"Al": 5.4, "As": 17.8, "Br": 38.7}}, "ground_state": {"method": "r²SCAN+rVV10", "program": "our DFT code", "energy_above_hull_meV_per_atom": 3, "magnetic_order": "none"}, "notes_on_the_results": {"notes": ["The remaining notes are on the crystal's structure and ground state.", "Learned potentials relaxed some other structures of this formula and put them higher, and DFT didn't calculate them, so one may still be lower."]}, "run_times": {"this_property": ["Our DFT code, r²SCAN+rVV10 single point with Bader charges (16 atoms, 90 k-points): 18 s on 16 vCPUs (Intel Xeon)."]}}